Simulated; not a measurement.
{"film": "amorphous In–Zn oxide (In:Zn = 2:1)", "defect": "one H in an oxygen vacancy", "series": "Single H atoms in oxygen vacancies in amorphous In–Zn oxide (In:Zn = 2:1), from site to site", "method": "Plane-wave PAW DFT in our DFT code, at the one k-point (¼, ¼, ¼) and at the film's own fixed lattice. r²SCAN found the structures, with the middle of a smooth cutoff at 330 eV in the searches and then at 540 eV. HSE06, DD-PBE0 and HISS are single points at those structures, at 510 eV. DD-PBE0 has 1/ε∞ = 0.246 of exact exchange, by the film's calculated ε∞, and HISS is a double range-separated hybrid. An even number of electrons was relaxed without spin, and then tested for a lower magnetic state in r²SCAN, but in the hybrids only at saddles with a narrow gap. \"HSE06, relaxed\" is no single point, but has each structure converged again in HSE06. At each charge DFT relaxed starting structures about the site, and for a full shell that stayed there a learned potential proposed more. The lowest form at the site was taken, which needn't be the lowest in the cell. Where hops were searched, it then settled, step by step, into any lower minimum that it reaches with its electrons kept, either over less than 0.2 eV or, if that minimum is no hop away, by a way no higher than its lowest hop. Values are for the settled form unless they say otherwise. Only forms with the H on metal were searched, and a hydroxyl beside trapped electrons may lie lower. Further electrons count as the defect's if a metal within 4.2 Å of the H has a good share of them, so their trap may be a new bond beside it. Some starts at −1 moved metals or an O by 1 to 3 Å to make room for one, and how fast such a form arises is unknown. The learned potential followed up only the first round of those starts, and only where that gave a new or lower form. A hop moves an O or H by over 1.5 Å to another site, or changes what an H is bonded to. It keeps any trapped electrons at every minimum and saddle on its way, and in r²SCAN has a barrier back of at least 0.15 eV. Its barrier is r²SCAN's highest saddle over the start, with no zero-point energy or correction for images. Where it has several, those within 0.1 eV of that one were tested too, and some lower ones, as where its prefactor is large. Its rate adds the waiting time over any of them that lengthens the wait by a quarter or more in some method. An untested one may still be the slowest. A rate is along that one way, and counts no time in any minimum but the start. A hop's end may fall further. A single hop may be undone, so these aren't the activation energies of diffusion. Climbing-image nudged elastic bands (NEBs) ran towards the likeliest neighbouring minima. A saddle was sought at each hump, and any that converged was relaxed down both sides, until saddles, or NEBs with no hump, joined the two ends, or a few rounds had run. The lowest hops found are given, with each sort of end in turn. Rates are from harmonic transition-state theory with quantum modes and no thermal expansion, times Skodje and Truhlar's tunnelling factor for a parabolic barrier. A prefactor is one saddle's rate divided by exp(−barrier/kT), so it includes the zero-point energy, which the barrier leaves out. Every method's rate has r²SCAN's prefactor, in which any other mode within 15 cm⁻¹ of zero counts as 15. The modes are the whole cell's, at the lower cutoff. Structures and charges are r²SCAN's. In, Ga and Zn count as bonded to O within 2.65, 2.35 and 2.5 Å, and to H within 2.45, 2.2 and 2.25. A bond to O is broken or made if it passes that by 0.15 Å on both sides. Coordinates are in Å from the O, the vacant site, the H or the middle of two H.", "film's_making": "The film is modelled by 8 cubic, periodic and stoichiometric cells of 168 atoms, with no surface and no hydrogen of their own. A learned potential cooled each from a melt, at 30 K/ps from 1,900 to 700 K, at no pressure. Most compositions were cooled more slowly, but those like this one then tend to crystallise. r²SCAN relaxed the cells to zero pressure, though a cube keeps a shear stress of about 1 GPa, and aged them: it put a vacancy (neutral, and +2) or a proton at each O, or a hydride beside each metal atom, relaxed, undid that and relaxed again, and kept any form that was over 0.04 eV lower with no O–O or metal–metal bond. A wider search can still find lower ones. A sputtered or ALD film isn't made so, and its structure may differ.", "known_errors": "At 34 sites r²SCAN's search was repeated with twice the effort and another seed. Of their 50 lowest barriers, 37 stayed within 0.05 eV. The rest moved by a median of 24%, and three several-fold, mostly as the defect began in another form. At the full cutoff and with opposite finite differences, 12 hops' r²SCAN prefactors moved by 0.08 of a decade (root mean square; 20%), but the harmonic approximation itself wasn't tested. Converged again in cells eight times as large, in r²SCAN at the lower cutoff, 61 barriers moved by 0.10 eV (root mean square; 12% of their mean), and most where the defect rearranges the film widely. Nine more had saddles whose filled level lay over r²SCAN's conduction edge or within 0.3 eV of it, and at least four of those ionised. Even with their electrons kept at the defect, the nine fell by 25% on average (17% in HSE06 at those structures), and two by over 75%. At the same structures, 31 r²SCAN barriers differed in VASP by 0.05 eV (root mean square; 6%). Against the RPA at the same structures, 36 barriers of defects with H were on average 12% lower in r²SCAN, and 7 to 8% in HSE06 and DD-PBE0, while HISS's scattered by 12%. For 24 of bare vacancies, the root mean square difference was 5% in HSE06 and DD-PBE0, 10% in r²SCAN and 14% in HISS.", "lab_check": "We found no measured barrier or rate that is known to be this defect's, so these values are unchecked. Models of films' anneals and transistors' drift that were built on like calculations have missed their tests against measurements.", "cell": {"atoms": "In48 Zn24 O96", "side_Å": 13.05, "film's_density_g/cm³": 6.48}, "site": "cell 1, site 108 (In2Zn2), an O that was chosen at random, apart from its cell's others", "charges": [{"charge": "+1", "start": {"vacant_O_site_in_the_perfect_film": {"its_metals_(and_how_many_O_each_has)": "Zn at 1.96 Å (4 O), Zn at 2.04 Å (4 O), In at 2.13 Å (5 O), In at 2.20 Å (5 O)", "Bader_charge_e": -1.29, "electron's_potential_energy_over_the_mean_at_O_eV": -0.21}, "hydrogen_is": "H on metal", "hydrogen": [{"nearest_O_Å": 2.73, "its_metals": "Zn at 1.74 Å (4 O), In at 1.89 Å (4 O)", "Bader_charge_e": -0.47}]}, "search": "36 relaxations at neighbouring places, 20 NEBs and 22 saddles", "ionising": "It can give electrons to the conduction band, as it becomes a hydroxyl. In r²SCAN the lowest such way found has its top 1.42 eV over the start. That is only an upper bound, and has no rate, since the band lies well over its true edge at this k-point.", "hops": [{"hop": "from H on metal to a hydroxyl", "saddles_on_the_way": 1, "H_moves_Å": [2.48], "film's_change": {"furthest_move": "Zn by 0.89 Å", "move_over_0.5_Å": "1 Zn", "bonds_broken": "2 Zn–O"}, "saddle": {"its_unstable_mode_moves_most": "H", "hydrogen": [{"nearest_O_Å": 1.47, "its_metals": "Zn at 1.73 Å (4 O), In at 2.27 Å (4 O)", "Bader_charge_e": -0.08}], "atoms_within_3.5_Å_of_the_moving_H_xyz": "H 0.00 0.00 0.00; O -0.32 1.43 -0.07; Zn -1.36 -0.35 1.00; In 0.78 -2.11 -0.30; Zn 1.00 1.66 -1.43; Zn 0.24 2.17 1.69; O -1.02 0.87 2.56; O -2.84 0.23 -0.50; In 2.72 0.38 1.05; O 2.70 -1.51 0.25; O 0.43 -2.05 -2.45; O -1.16 0.63 -2.95; O 1.64 1.05 2.61; O 2.69 1.92 -0.31; O 1.90 0.39 -2.70; In -2.57 2.26 -0.19", "imaginary_wavenumber_cm⁻¹": 1294}, "end": {"hydrogen_is": "a hydroxyl", "hydrogen": [{"nearest_O_Å": 0.979, "next_O_Å": 2.04, "between_those_O_Å": 2.78, "nearest_O's_metals": "Zn at 1.94 Å (4 O), Zn at 2.08 Å (4 O), In at 2.42 Å (6 O)", "Bader_charge_e": 0.59}], "trapped_electrons": {"of_the_highest_filled_level": "Zn with 2 O has 20% (and gains 0.59 e), In with 4 O has 15% (and gains 0.51 e)", "closest_of_those_metals": "Zn–In at 2.77 Å, against 3.54 in the perfect film"}}, "end_over_the_start_eV": {"r²SCAN": -0.03, "HSE06": -0.16, "DD-PBE0": -0.16, "HISS": -0.13, "HSE06, relaxed": -0.16}, "barrier_eV": {"r²SCAN": 1.26, "HSE06": 1.3, "DD-PBE0": 1.3, "HISS": 1.48, "HSE06, relaxed": 1.29}, "barrier's_range_across_methods": {"eV": 0.22, "percent_of_their_mean": 17}, "zero-point_change_eV": -0.04, "rates": {"100 °C": {"prefactor_THz": 260.0, "log10_of_the_rate_per_second": {"r²SCAN": -2.6, "HSE06": -3.1, "DD-PBE0": -3.2, "HISS": -5.6, "HSE06, relaxed": -3.0}, "range_in_decades": 3.0, "H's_rate_over_D's": 3.7}, "250 °C": {"prefactor_THz": 97.0, "log10_of_the_rate_per_second": {"r²SCAN": 1.9, "HSE06": 1.5, "DD-PBE0": 1.4, "HISS": -0.3, "HSE06, relaxed": 1.6}, "range_in_decades": 2.2, "H's_rate_over_D's": 2.1}, "400 °C": {"prefactor_THz": 69.0, "log10_of_the_rate_per_second": {"r²SCAN": 4.4, "HSE06": 4.1, "DD-PBE0": 4.1, "HISS": 2.8, "HSE06, relaxed": 4.2}, "range_in_decades": 1.7, "H's_rate_over_D's": 1.7}}}, {"hop": "from H on metal to a hydroxyl", "saddles_on_the_way": 1, "H_moves_Å": [2.37], "film's_change": {"furthest_move": "Zn by 1.27 Å", "move_over_0.5_Å": "4 Zn and 4 O", "bonds_broken": "2 In–O and 4 Zn–O", "bonds_made": "1 In–O and 6 Zn–O"}, "saddle": {"its_unstable_mode_moves_most": "H", "hydrogen": [{"nearest_O_Å": 1.481, "its_metals": "Zn at 1.93 Å (3 O), In at 2.17 Å (4 O)", "Bader_charge_e": -0.05}], "atoms_within_3.5_Å_of_the_moving_H_xyz": "H 0.00 0.00 0.00; O -0.51 -0.97 0.99; Zn -0.66 1.73 -0.54; In 1.09 -0.24 -1.86; Zn 1.20 -0.47 1.97; O -2.34 0.68 -0.13; Zn -2.02 -1.08 -0.85; O -0.62 -1.51 -2.08; O 2.64 -1.20 0.98; In -2.40 -0.24 2.02; O -0.71 3.03 0.96; O 0.50 0.80 3.16; O 2.96 0.60 -1.46; In -0.92 -3.18 1.00", "imaginary_wavenumber_cm⁻¹": 1309}, "end": {"hydrogen_is": "a hydroxyl", "hydrogen": [{"nearest_O_Å": 0.97, "next_O_Å": 2.49, "between_those_O_Å": 2.86, "nearest_O's_metals": "In at 2.21 Å (6 O), In at 2.25 Å (6 O)", "Bader_charge_e": 0.54}], "trapped_electrons": {"of_the_highest_filled_level": "In with 4 O has 17% (and gains 0.60 e), Zn with 3 O has 16% (and gains 0.38 e)", "closest_of_those_metals": "In–Zn at 2.78 Å, against 3.54 in the perfect film"}}, "end_over_the_start_eV": {"r²SCAN": -0.31, "HSE06": -0.26, "DD-PBE0": -0.25, "HISS": 0.05, "HSE06, relaxed": -0.26}, "barrier_eV": {"r²SCAN": 1.36, "HSE06": 1.52, "DD-PBE0": 1.52, "HISS": 1.86, "HSE06, relaxed": 1.53}, "barrier's_range_across_methods": {"eV": 0.51, "percent_of_their_mean": 32}, "zero-point_change_eV": -0.11, "rates": {"100 °C": {"prefactor_THz": 7000.0, "log10_of_the_rate_per_second": {"r²SCAN": -2.5, "HSE06": -4.7, "DD-PBE0": -4.7, "HISS": -9.3, "HSE06, relaxed": -4.8}, "range_in_decades": 6.8, "H's_rate_over_D's": 4.0}, "250 °C": {"prefactor_THz": 1900.0, "log10_of_the_rate_per_second": {"r²SCAN": 2.2, "HSE06": 0.6, "DD-PBE0": 0.6, "HISS": -2.7, "HSE06, relaxed": 0.6}, "range_in_decades": 4.9, "H's_rate_over_D's": 2.2}, "400 °C": {"prefactor_THz": 1200.0, "log10_of_the_rate_per_second": {"r²SCAN": 4.9, "HSE06": 3.7, "DD-PBE0": 3.7, "HISS": 1.1, "HSE06, relaxed": 3.6}, "range_in_decades": 3.8, "H's_rate_over_D's": 1.8}}, "notes": ["At the end, in r²SCAN, the highest filled level lies over the conduction edge or within 0.3 eV of it, so in a larger cell the band may take its electrons.", "Its prefactor is unusually large, as the modes are much softer at the saddle. The harmonic rate may be too high."]}, {"hop": "H moves among the metals", "saddles_on_the_way": 1, "H_moves_Å": [4.39], "film's_change": {"furthest_move": "O by 1.20 Å", "move_over_0.5_Å": "4 O, 1 In and 1 Zn", "bonds_broken": "1 In–O and 1 Zn–O", "bonds_made": "4 In–O and 1 Zn–O"}, "saddle": {"its_unstable_mode_moves_most": "H", "hydrogen": [{"nearest_O_Å": 2.346, "its_metals": "Zn at 1.82 Å (3 O), Zn at 1.86 Å (5 O), In at 2.33 Å (5 O)", "Bader_charge_e": -0.41}], "atoms_within_3.5_Å_of_the_moving_H_xyz": "H 0.00 0.00 0.00; Zn 1.41 -1.15 0.01; Zn 0.82 1.49 0.75; In -1.84 -1.38 0.34; O 1.50 -0.16 1.80; O -0.07 -2.28 -0.60; O -0.41 2.25 -0.72; O -1.83 -0.40 -1.84; Zn -0.80 1.14 -2.34; O 2.23 2.13 -0.72; O -2.70 1.13 1.52; O -1.31 -1.96 2.41; Zn -1.15 -2.17 -2.35; O -0.50 2.73 2.03", "imaginary_wavenumber_cm⁻¹": 400}, "end": {"hydrogen_is": "H on metal", "hydrogen": [{"nearest_O_Å": 2.516, "its_metals": "In at 1.81 Å (5 O), In at 2.39 Å (4 O)", "Bader_charge_e": -0.43}]}, "end_over_the_start_eV": {"r²SCAN": 0.99, "HSE06": 1.07, "DD-PBE0": 1.07, "HISS": 1.24, "HSE06, relaxed": 1.08}, "barrier_eV": {"r²SCAN": 1.81, "HSE06": 1.94, "DD-PBE0": 1.94, "HISS": 2.17, "HSE06, relaxed": 1.94}, "barrier's_range_across_methods": {"eV": 0.35, "percent_of_their_mean": 18}, "zero-point_change_eV": -0.08, "rates": {"100 °C": {"prefactor_THz": 370.0, "log10_of_the_rate_per_second": {"r²SCAN": -9.9, "HSE06": -11.7, "DD-PBE0": -11.7, "HISS": -14.7, "HSE06, relaxed": -11.7}, "range_in_decades": 4.8, "H's_rate_over_D's": 1.6}, "250 °C": {"prefactor_THz": 260.0, "log10_of_the_rate_per_second": {"r²SCAN": -3.1, "HSE06": -4.3, "DD-PBE0": -4.3, "HISS": -6.5, "HSE06, relaxed": -4.3}, "range_in_decades": 3.4, "H's_rate_over_D's": 1.5}, "400 °C": {"prefactor_THz": 220.0, "log10_of_the_rate_per_second": {"r²SCAN": 0.8, "HSE06": -0.2, "DD-PBE0": -0.2, "HISS": -1.9, "HSE06, relaxed": -0.2}, "range_in_decades": 2.7, "H's_rate_over_D's": 1.4}}}]}], "note_on_the_runs": "A run of rough relaxations has up to four, with the time of all and the steps of the longest.", "run_times": ["rough r²SCAN relaxations of a search, in our DFT code, 9 runs (168 atoms): 421 to 641 s each on 4 vCPUs (AMD EPYC).", "rough r²SCAN bands, with their saddles and descents, in our DFT code, 20 runs (168 atoms): 70 to 1,252 s each on 8 vCPUs (AMD EPYC, Intel Xeon).", "r²SCAN saddle search and single point, in our DFT code, 4 runs (168 atoms): 193 to 341 s each on 8 vCPUs (AMD EPYC).", "single points in HSE06, DD-PBE0, HISS, with the search for lower states, in our DFT code, 6 runs (168 atoms): 38 to 106 s each on one H200.", "HSE06 saddle search and single point, in our DFT code, 3 runs (168 atoms): 30 to 32 s each on one H200.", "r²SCAN relaxation and single point, in our DFT code, 3 runs (168 atoms): 164 to 212 s each on 8 vCPUs (AMD EPYC).", "HSE06 relaxation and single point, in our DFT code, 3 runs (168 atoms): 20 to 27 s each on one H200.", "the whole cell's rough r²SCAN force constants, by finite differences, in our DFT code, 4 runs (168 atoms): 158 to 197 s each on one H200."]}